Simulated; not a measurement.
{"reaction": "Hf(CH3O)3Cp + Si(OH)(CH3)(OSiH3)2 → Hf(OSi(CH3)(OSiH3)2)(CH3O)2Cp + CH3OH", "site": "Si(OH)(CH3)(OSiH3)2 stands for a silanol beside a methyl. The surface is a low-k SiOCH.", "what": "Exchange. It breaks Hf–O and H–O, and makes Hf–O and H–O.", "abbreviations": {"Cp": "cyclopentadienyl, C5H5"}, "about": "In area-selective deposition, unwanted growth often starts at a few sites or flaws of the surface that should stay bare. This is one first reaction at such a site, of a precursor, a fragment of one, an inhibitor, a co-reactant or a by-product. The second reactant is a small molecule that stands for one site of a surface, and its other groups only cap the bonds that would go on into the solid. It's free in the gas, so it lacks the solid's stiffness, crowding and neighbouring sites, and a cap that bends round and binds can set a value or a trend. Each molecule is taken as a monomer, though some dimerise, as many of Al's do. The entropies and rates are those of two free molecules, so they don't give a chance of sticking to a surface. The reaction was listed by rule, so the same pair may react faster in another way, and its molecules may never have been made. A complex may be held by a cap, and needn't be the lowest. Formulas show which atoms were joined at the start, and no multiple bonds.", "method": {"program": "PySCF 2.15.1, in Gaussian basis sets with density fitting. Elements beyond Kr have scalar-relativistic core potentials, and lighter ones no relativity.", "search": "The learned potential OrbMol-v2 searched each molecule's shapes, conformers and spins. It sought the path from random guesses with the bonds half made, and by drawing the free molecules together, and followed each saddle down on both sides. Isomers of one complex are taken to interconvert freely.", "structures": "The lowest few forms of each molecule and the lowest path's saddles were relaxed in ωB97X-D3(BJ), in def2-TZVP with def2-SVP on C and H. So were that path's intermediates, and the reactants' complex and the deepest one where the potential binds them by over 34 kJ/mol, in one whole spin. That functional also gave the harmonic vibrations (by finite differences), the dipoles, the Mayer bond orders and the Hirshfeld charges, whose free atoms are spherical, spin-restricted Hartree–Fock ones.", "energies": "Single points on those structures in def2-TZVPD, with no counterpoise correction. ωB97M-V is the main method, and each molecule has the spin that is lowest in it. Open shells are unrestricted, and so is a singlet saddle, pair's complex or molecule with a partly filled d shell, where ωB97X-D3(BJ) finds that lower. Those states were tested for stability only in that functional, from which the others start. The d⁰ molecules of Cr, Ru and Os were tested too, unless a doubt says otherwise, but are taken as open shells only where all four functionals prefer that by 8 kJ/mol or more, since exact exchange favours it. Other singlet molecules are restricted and untested. r²SCAN has no exact exchange, and usually puts barriers too low. Spin–orbit coupling is left out, but for the levels of free O, OH and halogen atoms, which are from separate first-order PBE0 runs in our DFT code.", "thermal_terms": "Ideal gases at 1 bar, of rigid rotors with unscaled harmonic vibrations, each in one conformer. The entropy of modes under about 100 cm⁻¹ is damped by Grimme's formula. All the methods share these terms.", "rates": "Transition-state theory from the free reactants over each saddle, with Eckart's tunnelling. That is in series with their meeting, as hard spheres 5 Å across, and with the products' parting, by detailed balance with such a meeting (or for a single product, with its falling apart at kT/h). They're forward rates, in the limit of high pressure, with any complex in a steady state. An error of 10 kJ/mol changes one eightfold at 300 °C. The shared entropies' error can be tenfold too, and isn't in the spread."}, "known_errors": ["Against measurements on small molecules, ωB97M-V missed three of our five marks. Its reaction enthalpies are off by 7 kJ/mol on average (8%) in 27 cases with no transition metal, which passed, and by 20 (24%) in 14 with one, which missed. Its 16 rates of abstraction are off threefold on average, which passed. Its 12 other rates are off twentyfold, and their changes between like cases by 106%, which missed. The worst are its only two of transition metals: Ti(NMe2)4 with NH3 is ten million times too slow, for no known reason, and Fe(CO)4 with H2, which changes spin, 20,000 times too fast. Its 20 activation energies are off by 7 kJ/mol (42%), which missed. In that order CCSD(T), which lacks that Ti case, is off by 6%, 16%, elevenfold, eightfold and 21%. Four more cases have no calculated rate. Nearly all the rates are of silanes and germanes, and none is of Mo, W, Ru, Rh or Ir, nor of an exchange between centres, a silylation, an addition to an oxo or a transfer of O.", "In 47 random cases with a rate, most of them small, a separate search from other random starts gave one over ten times higher in 1 (2%), by 300,000 times, and over ten times lower in 2.", "DFT refines only the potential's lowest saddle for a stage, unless that fails. ", "No site's model was checked against a measurement on a surface. So a small difference between two sites may be chance."], "molecules": {"Hf(CH3O)3Cp": {"spin": "singlet", "reacting_bonds": ["Hf–O 1.94 Å, order 1.02"], "charges_e": ["Hf +0.73"], "dipole_D": 1.52, "symmetry_number": 1}, "Si(OH)(CH3)(OSiH3)2": {"spin": "singlet", "reacting_bonds": ["H–O 0.96 Å, order 0.93"], "dipole_D": 0.54, "symmetry_number": 1}, "Hf(OSi(CH3)(OSiH3)2)(CH3O)2Cp": {"spin": "singlet", "reacting_bonds": ["Hf–O 1.98 Å, order 0.88"], "charges_e": ["Hf +0.74"], "dipole_D": 2.24, "symmetry_number": 1}, "CH3OH": {"spin": "singlet", "reacting_bonds": ["H–O 0.96 Å, order 0.98"], "dipole_D": 1.78, "symmetry_number": 1}}, "reaction_enthalpy_at_298_K_kJ_mol": {"ωB97M-V": -39.2, "PW6B95-D3(BJ)": -42.0, "PBE0-D3(BJ)": -37.9, "r²SCAN-D4": -33.5, "range": "8.5 kJ/mol, 22% of their mean size", "signs": "agree"}, "of_which_zero_point_kJ_mol": 4.3, "reaction_entropy_at_298_K_J_mol_K": -55.9, "ωB97M-V_reaction_free_energy_at_1_bar_kJ_mol": {"100 °C": -18.6, "200 °C": -13.4, "300 °C": -8.1, "400 °C": -2.9}, "paths": [{"whole_spin": "singlet", "tries": 224, "path": "The lowest found. A lower one may exist.", "stages": [{"saddle_between": "the reactants' complex and the products' complex, by descents on the potential, whose saddle is like this one", "imaginary_mode_cm-1": "715i", "enthalpy_over_the_free_reactants_at_298_K_kJ_mol": {"ωB97M-V": -55.9, "PW6B95-D3(BJ)": -53.0, "PBE0-D3(BJ)": -48.8, "r²SCAN-D4": -52.9, "range": "7.1 kJ/mol, 13% of their mean size", "signs": "agree"}, "of_which_zero_point_kJ_mol": 2.9, "entropy_at_298_K_J_mol_K": -261.7, "parting": ["Hf–O 2.15 Å, order 0.62", "H–O 1.15 Å, order 0.51"], "forming": ["Hf–O 2.23 Å, order 0.51", "H–O 1.27 Å, order 0.39"], "charge_on_the_first_reactants_atoms_e": 0.1, "structure_Å": "Hf 0.00 0.00 0.00; C -0.92 -2.09 2.01; H -0.29 -2.85 1.52; H -1.95 -2.20 1.62; H -0.95 -2.31 3.09; O -0.43 -0.79 1.79; C 3.04 0.50 -1.07; H 3.62 0.03 -0.25; H 2.88 -0.26 -1.85; H 3.64 1.32 -1.50; O 1.80 0.99 -0.61; C 0.78 -2.66 -1.70; H 0.02 -2.54 -2.50; H 0.63 -3.66 -1.24; H 1.77 -2.66 -2.18; O 0.68 -1.66 -0.75; C -1.22 1.67 -1.42; H -0.67 2.57 -1.70; C -1.23 0.45 -2.14; H -0.70 0.25 -3.07; C -2.02 -0.48 -1.41; H -2.21 -1.51 -1.68; C -2.50 0.18 -0.25; H -3.11 -0.27 0.54; C -1.99 1.50 -0.25; H -2.15 2.24 0.53; C 1.43 3.56 3.31; H 2.45 3.68 2.92; H 0.81 4.38 2.90; H 1.46 3.68 4.40; Si 0.73 1.92 2.86; O 0.71 1.72 1.24; H 1.55 1.62 0.46; O -0.81 1.83 3.39; Si -1.83 0.68 3.98; H -2.79 0.23 2.95; H -1.09 -0.47 4.56; H -2.60 1.33 5.07; O 1.64 0.74 3.54; Si 2.23 -0.72 3.11; H 1.43 -1.84 3.66; H 2.36 -0.84 1.64; H 3.60 -0.81 3.69"}], "lowest_complexes_found": [{"what": "the products' complex", "enthalpy_over_the_free_reactants_at_298_K_kJ_mol": {"ωB97M-V": -89.9, "PW6B95-D3(BJ)": -87.8, "PBE0-D3(BJ)": -75.7, "r²SCAN-D4": -78.4, "range": "14.2 kJ/mol, 17% of their mean size", "signs": "agree"}, "entropy_at_298_K_J_mol_K": -253.9, "parting": ["Hf–O 2.40 Å, order 0.35", "H–O 3.32 Å, order 0.00"], "forming": ["Hf–O 1.99 Å, order 0.86", "H–O 0.98 Å, order 0.89"], "charge_on_the_first_reactants_atoms_e": 0.2}, {"what": "the reactants' complex", "enthalpy_over_the_free_reactants_at_298_K_kJ_mol": {"ωB97M-V": -65.4, "PW6B95-D3(BJ)": -62.5, "PBE0-D3(BJ)": -52.2, "r²SCAN-D4": -55.8, "range": "13.2 kJ/mol, 22% of their mean size", "signs": "agree"}, "entropy_at_298_K_J_mol_K": -251.8, "parting": ["Hf–O 2.03 Å, order 0.83", "H–O 0.98 Å, order 0.83"], "forming": ["Hf–O 2.35 Å, order 0.38", "H–O 1.80 Å, order 0.07"], "charge_on_the_first_reactants_atoms_e": -0.03}]}], "rates": {"°C": [100, 200, 300, 400], "log10_rate_constant_cm3_per_molecule_and_s": {"ωB97M-V": [-12.2, -13.5, -14.3, -14.9], "PW6B95-D3(BJ)": [-12.6, -13.8, -14.6, -15.1], "PBE0-D3(BJ)": [-13.1, -14.3, -15.0, -15.4], "r²SCAN-D4": [-12.6, -13.8, -14.6, -15.1], "range": [0.9, 0.8, 0.7, 0.5]}, "ωB97M-V_log10_chance_per_collision": [-2.5, -3.9, -4.8, -5.3], "ωB97M-V_limited_at_300_°C_by": "a saddle", "ωB97M-V_tunnelling_factor_at_the_highest_saddle": [1.0, 1.0, 1.0, 1.0]}, "doubts": ["Some of these results are doubtful; see the notes after them."], "notes_on_the_results": {"doubts": ["Its highest saddle lies below the free reactants in electronic energy, where transition-state theory overstates the rate. No barrier was sought on the way into the complex before it."]}, "run_times": ["search over shapes, conformers and spins, with the learned potential OrbMol-v2, 2 runs (26 to 37 atoms): 138 to 460 s each on 16 vCPUs (AMD EPYC).", "ωB97X-D3(BJ) relaxations and vibrations, and single points in four functionals, in PySCF (26 atoms): 2,390 s on 16 vCPUs (AMD EPYC).", "search over shapes, conformers and spins, with the learned potential OrbMol-v2, 2 runs (6 to 17 atoms): 12 to 109 s each on 4 vCPUs (AMD EPYC).", "ωB97X-D3(BJ) relaxations and vibrations, and single points in four functionals, in PySCF (17 atoms): 1,464 s on 8 vCPUs (AMD EPYC).", "ωB97X-D3(BJ) relaxations and vibrations, and single points in four functionals, in PySCF (37 atoms): 7,984 s on 32 vCPUs (AMD EPYC).", "ωB97X-D3(BJ) relaxations and vibrations, and single points in four functionals, in PySCF (6 atoms): 31 s on 4 vCPUs (AMD EPYC).", "search for a reaction's path, with the learned potential OrbMol-v2 (43 atoms): 2,742 s on 16 vCPUs (AMD EPYC).", "ωB97X-D3(BJ) saddle search and vibrations, and single points in four functionals, in PySCF (43 atoms): 16,687 s on 32 vCPUs (AMD EPYC).", "ωB97X-D3(BJ) relaxation of a complex, its vibrations, and single points in four functionals, in PySCF, 2 runs (43 atoms): 15,745 to 20,083 s each on 32 vCPUs (AMD EPYC, Intel Xeon).", "search for a reaction's path, with the learned potential OrbMol-v2 (43 atoms): 2,105 s on 32 vCPUs (AMD EPYC)."]}